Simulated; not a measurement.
{"material": "R-3m BaGeF₆(10-10) on I4/mmm Na₄OI₂(001)", "family": "junctions of semiconductors and insulators", "design": {"substrate": "Na4OI2", "film": "BaGeF6", "fit": 1}, "method": "One abrupt interface between two stoichiometric slabs in vacuum, at 0 K, with the film strained to the substrate. Indices are on the axes of each space group's standard setting. Each crystal was relaxed beforehand in r²SCAN+rVV10 in VASP. The learned potential PET-MAD ranked its faces and endings, and with D3 chose the arrangement, and but for magnetic metals and some other magnets set the film's thinning and inner displacements and each slab's far face, which DFT holds as they are. r²SCAN+rVV10 in our DFT code (PAW, 480 eV, dipole correction) relaxed up to 6 Å on each side of the interface, and the same atoms of each slab alone, for up to three pairs of endings. The values are those of the pair with the highest work of separation less the cost of its two cuts, which is the potential's less what the bare slabs gain in DFT. Band edges are those of the unstrained bulk crystals in HSE06, plus any spin–orbit shift from r²SCAN in VASP, lined up by the atoms' potentials in each slab's middle, and followed to the interface along any field there.", "check_against_measurements": {"summary": "The valence offsets were compared with published measurements on 103 pairs, whatever face was measured, and the conduction offsets on 40, many of them derived from measured gaps. They were 0.91 and 0.93 eV off (root mean square). Half of the valence offsets were within 0.38 eV, but 19 missed by over 1 eV, and the worst by 3.9 eV. Sorted afterwards, those with a face that is said to be made neutral by a partly filled plane, or with a warning of a field, did no better than predicting no change, and those with a gap of over 6 eV were about 1.2 eV off. The work and the dipole are unchecked. About a fifth of the library was added after this comparison: most of its magnets, ordered alloys and semimetals, every crystal of over 24 atoms, and those with Pr, Nd or a noble gas.", "properties": {"valence offset": {"bar": "missed, with a mean error in a change of 0.92 eV, against a bar of 0.35 and 1.76 for predicting no change", "least_change_taken_as_resolved": "0.95 eV"}, "conduction offset": {"bar": "missed, with a mean error in a change of 0.70 eV, against a bar of 0.35 and 1.42 for predicting no change", "least_change_taken_as_resolved": "0.95 eV"}}}, "known_limit": "Our DFT code often warns that a k-mesh, which is shifted off Γ, lacks the crystal's symmetry. For 107 bulk crystals with that warning, the HSE06 gaps were within 0.1 eV of VASP's. Its effect on the slabs is untested.", "warnings": ["Nothing tests how far the two crystals would react in time, or whether this interface could be grown. Other faces, endings or oxygen contents can give very different values."], "caution": "Some of these results are doubtful; see the notes after them.", "substrate": {"formula": "Na4OI2", "space_group": "I4/mmm", "lattice_lengths_A": [4.601, 4.601, 15.753], "face": "(001)", "cells_in_the_ending": 1, "outer_planes_before_relaxing": "NaI, Na₂O at 2.4 Å", "on_the_relaxed_bare_face": "each element's outermost atom lies at a depth of 0.0 Å for I, 0.2 Å for Na and 2.4 Å for O", "hse06_gap_eV": 3.72, "r2scan_rvv10_gap_without_spin_orbit_coupling_eV": 3.06, "spin_orbit_coupling_included": true, "bare_ionisation_energy_eV": 5.36, "bare_electron_affinity_eV": 1.63}, "film": {"formula": "BaGeF6", "space_group": "R-3m", "lattice_lengths_A": [7.271, 7.271, 7.058], "face": "(10-10)", "cells_in_the_ending": 1, "outer_planes_before_relaxing": "F, F₂ at 0.7 Å, BaGe at 1.4 Å, F₃ at 2.1 Å (the cut goes through a plane of F₃, and leaves it partly filled, with F)", "on_the_relaxed_bare_face": "each element's outermost atom lies at a depth of 0.0 Å for F, 1.3 Å for Ge and 1.5 Å for Ba", "note": "The lattice lengths are the unstrained crystal's, and the bare levels the strained film's.", "hse06_gap_eV": 8.56, "r2scan_rvv10_gap_without_spin_orbit_coupling_eV": 7.0, "spin_orbit_coupling_included": true, "bare_ionisation_energy_eV": 10.71, "bare_electron_affinity_eV": 2.16}, "fit": "2 cells of BaGeF₆(10-10) on 5 of Na₄OI₂(001), with [1-21-3] along [2-10], in 105.9 Å² and 249 atoms; the film is strained by +3.1% and +0.1% in the plane and −0.4% along its normal", "values": {"valence_offset_eV": -5.37, "conduction_offset_eV": -0.54, "work_of_separation_J_per_m2": 0.19, "shortest_distance_across_A": 2.37, "interface_dipole_eV": -0.01, "alignment": "staggered (type II), with the lower conduction edge in BaGeF₆ and the higher valence edge in Na₄OI₂"}, "standard_errors": {}, "definitions": {"valence_offset_eV": "The film's valence edge less the substrate's.", "conduction_offset_eV": "The film's conduction edge less the substrate's.", "work_of_separation_J_per_m2": "The energy to part the interface into two relaxed slabs, with the film still strained.", "shortest_distance_across_A": "The shortest distance between an atom of the substrate and one of the film.", "interface_dipole_eV": "How far joining raises the film's levels against the substrate's, from where a common vacuum level puts them."}, "search": ["the learned potential PET-MAD, with D3's dispersion, relaxed 32 placings, and has a work of separation of 0.31 J/m² for this one", "Na₄OI₂ ends, before relaxing and in one cell of its face, in NaI, Na₂O at 2.4 Å", "BaGeF₆ ends, before relaxing and in one cell of its face, in F, F₂ at 0.7 Å, BaGe at 1.4 Å, F₃ at 2.1 Å (the cut goes through a plane of F₃, and leaves it partly filled, with F)"], "other_endings": [], "bonding": "shortest distance across 2.37 Å (F–Na, the film's atom first); contacts within 1.17 times their covalent radii and 0.7 Å of both atoms' shortest: F–Na 2.8 per nm² at 2.37–2.57 Å, Ba–I 1.9 per nm² at 3.63–3.83 Å", "structure": {"cell_A": [[4.601, 9.203, 0.0], [-9.203, 4.601, 0.0], [0.0, 0.0, 56.0]], "symbols": "I Na Na Na O Na I I Na Na Na O Na I I Na Na Na O Na I I Na Na Na O Na I I Na Na Na O Na I I Na Na Na O Na I I Na Na Na O Na I I Na Na Na O Na I I Na Na Na O Na I I Na Na Na O Na I I Na Na Na O Na I I Na Na Na O Na I I Na Na Na O Na I I Na Na Na O Na I I Na Na Na O Na I F F F Ba Ge F F F F F F Ba Ge F F F F F F Ba Ge F F F F F F Ba Ge F F F F F F Ba Ge F F F F F F Ba Ge F F F F F F Ba Ge F F F F F F Ba Ge F F F F F F Ba Ge F F F F F F Ba Ge F F F F F F Ba Ge F F F F F F Ba Ge F F F F F F Ba Ge F F F F F F Ba Ge F F F F F F Ba Ge F F F F F F Ba Ge F F F F F F Ba Ge F F F F F F Ba Ge F F F", "substrate_atoms": 105, "positions_from_the_learned_potential_A": [[-2.3, 6.9, 6.92], [-4.6, 4.6, 7.12], [-2.29, 4.61, 9.35], [-4.61, 6.9, 9.35], [-4.6, 4.6, 9.36], [-4.6, 4.6, 11.6], [-2.3, 6.9, 11.75], [-4.6, 4.6, 14.82], [-2.3, 6.9, 14.97], [-4.6, 6.9, 17.22], [-2.3, 4.6, 17.22], [-2.3, 6.9, 17.22], [-2.3, 6.9, 19.48], [-4.6, 4.6, 19.63], [-2.3, 6.9, 22.7], [-4.6, 4.6, 22.84], [-2.33, 4.6, 25.2], [-4.65, 6.89, 25.1], [-4.62, 4.56, 25.09], [0.08, 9.1, 27.56], [-2.61, 6.9, 27.49], [-2.3, 11.5, 6.92], [-4.6, 9.2, 7.12], [-2.29, 9.21, 9.35], [-4.61, 11.5, 9.35], [-4.6, 9.21, 9.36], [-4.6, 9.2, 11.6], [-2.3, 11.5, 11.75], [-4.6, 9.2, 14.82], [-2.3, 11.5, 14.97], [-4.6, 11.5, 17.22], [-2.3, 9.2, 17.22], [-2.3, 11.5, 17.22], [-2.3, 11.5, 19.48], [-4.6, 9.2, 19.63], [-2.3, 11.5, 22.7], [-4.6, 9.2, 22.84], [-2.29, 9.16, 25.13], [-4.56, 11.51, 25.07], [-4.6, 9.2, 25.02], [-4.81, 4.48, 27.42], [-2.3, 11.32, 27.35], [-6.9, 6.9, 6.92], [-4.6, 13.8, 7.12], [-6.9, 4.61, 9.35], [-0.01, 2.3, 9.35], [-9.2, 4.6, 9.36], [0.0, 0.0, 11.6], [-6.9, 6.9, 11.75], [0.0, 0.0, 14.82], [-6.9, 6.9, 14.97], [0.0, 2.3, 17.22], [-6.9, 4.6, 17.22], [-6.9, 6.9, 17.22], [-6.9, 6.9, 19.48], [0.0, 0.0, 19.63], [-6.9, 6.9, 22.7], [0.0, 0.0, 22.84], [-6.89, 4.6, 25.06], [-0.02, 2.34, 25.15], [-9.17, 4.63, 25.06], [-4.66, 9.21, 27.25], [-6.93, 7.03, 27.28], [2.3, 6.9, 6.92], [0.0, 4.6, 7.12], [-6.9, 9.21, 9.35], [-0.01, 6.9, 9.35], [0.0, 4.6, 9.36], [0.0, 4.6, 11.6], [2.3, 6.9, 11.75], [0.0, 4.6, 14.82], [2.3, 6.9, 14.97], [-0.0, 6.9, 17.22], [2.3, 4.6, 17.22], [2.3, 6.9, 17.22], [2.3, 6.9, 19.48], [0.0, 4.6, 19.63], [2.3, 6.9, 22.7], [0.0, 4.6, 22.84], [2.29, 4.63, 25.08], [0.01, 6.92, 25.13], [-0.03, 4.65, 25.1], [-8.98, 4.65, 27.33], [2.51, 6.97, 27.34], [-2.3, 2.3, 6.92], [0.0, 9.2, 7.12], [2.31, 9.21, 9.35], [-0.01, 11.5, 9.35], [0.0, 9.21, 9.36], [0.0, 9.2, 11.6], [-2.3, 2.3, 11.75], [0.0, 9.2, 14.82], [-2.3, 2.3, 14.97], [0.0, 11.5, 17.22], [2.3, 9.2, 17.22], [-2.3, 2.3, 17.22], [-2.3, 2.3, 19.48], [0.0, 9.2, 19.63], [-2.3, 2.3, 22.7], [0.0, 9.2, 22.84], [2.34, 9.22, 25.17], [0.01, 11.46, 25.18], [0.03, 9.17, 25.13], [0.02, 4.73, 27.45], [-2.26, 2.31, 27.56], [-0.69, 6.58, 49.08], [-3.26, 7.02, 48.39], [-4.79, 11.6, 48.41], [1.69, 7.35, 47.55], [-1.82, 6.2, 47.74], [-1.99, 2.33, 46.94], [-2.7, 12.23, 46.97], [-1.2, 7.75, 46.96], [-4.5, 2.75, 46.43], [0.92, 9.62, 46.43], [-2.81, 5.86, 46.21], [-2.01, 9.98, 45.58], [-3.09, 1.93, 45.62], [1.46, 7.24, 44.89], [-1.72, 1.07, 44.81], [-2.57, 3.45, 44.8], [-0.98, 7.81, 44.2], [-2.58, 12.32, 44.18], [0.4, 10.74, 44.26], [3.86, 8.11, 43.5], [0.4, 6.93, 43.46], [-2.01, 9.91, 42.82], [-5.14, 3.72, 42.73], [1.12, 8.43, 42.74], [-4.42, 10.54, 42.11], [-3.77, 8.12, 42.1], [-0.65, 6.64, 42.02], [0.39, 10.77, 41.38], [-3.06, 9.62, 41.38], [3.74, 7.99, 40.73], [-1.69, 8.7, 40.64], [-2.33, 11.11, 40.65], [1.34, 8.62, 40.02], [-4.92, 3.9, 40.01], [-4.1, 9.33, 39.93], [-0.76, 6.55, 39.29], [2.7, 7.7, 39.29], [0.29, 10.68, 38.64], [-2.84, 4.48, 38.55], [3.42, 9.19, 38.56], [-2.12, 11.3, 37.93], [-1.47, 8.89, 37.92], [1.65, 7.41, 37.84], [-1.91, 2.33, 37.2], [-0.75, 10.38, 37.2], [-0.86, 6.46, 36.55], [0.61, 9.47, 36.46], [-4.63, 2.68, 36.47], [-3.27, 7.08, 35.84], [-4.92, 11.57, 35.83], [-1.8, 10.09, 35.75], [1.53, 7.3, 35.16], [-1.91, 6.16, 35.12], [-1.9, 2.39, 34.23], [-2.85, 12.19, 34.32], [-1.24, 7.66, 34.33], [-4.4, 2.85, 33.73], [1.04, 9.69, 33.77], [-2.98, 5.84, 33.68], [-1.8, 10.01, 33.05], [-3.05, 1.98, 32.91], [1.15, 7.49, 32.29], [-1.67, 1.15, 32.06], [-2.49, 3.47, 32.04], [-1.22, 7.56, 31.24], [-2.63, 12.21, 31.32], [0.4, 10.77, 31.6], [3.7, 8.05, 31.11], [0.38, 6.78, 30.81], [-5.31, 3.95, 29.78], [0.8, 8.27, 29.88], [-7.91, 4.5, 29.44], [-7.6, 4.28, 49.08], [3.64, 9.33, 48.39], [-2.49, 4.69, 48.41], [-5.22, 5.05, 47.55], [-4.12, 13.11, 47.74], [-4.29, 9.23, 46.94], [-0.4, 5.33, 46.97], [-8.1, 5.45, 46.96], [2.4, 5.05, 46.43], [-5.98, 7.32, 46.43], [-5.12, 12.76, 46.21], [0.29, 3.08, 45.58], [-5.39, 8.83, 45.62], [-5.44, 4.94, 44.89], [-4.02, 7.97, 44.81], [-4.87, 10.35, 44.8], [-7.88, 5.51, 44.2], [-0.28, 5.42, 44.18], [-6.51, 8.44, 44.26], [-3.04, 5.81, 43.5], [-6.5, 4.63, 43.46], [0.29, 3.01, 42.82], [1.76, 6.02, 42.73], [-5.78, 6.13, 42.74], [-2.12, 3.63, 42.11], [-1.47, 1.22, 42.1], [-7.55, 4.34, 42.02], [-6.51, 8.47, 41.38], [-0.75, 2.72, 41.38], [-3.16, 5.69, 40.73], [0.61, 1.8, 40.64], [-0.03, 4.21, 40.65], [-5.57, 6.32, 40.02], [1.98, 6.2, 40.01], [-1.8, 2.42, 39.93], [-7.66, 4.25, 39.29], [-4.21, 5.4, 39.29], [-6.61, 8.38, 38.64], [-5.14, 11.39, 38.55], [-3.48, 6.89, 38.56], [0.18, 4.4, 37.93], [0.83, 1.99, 37.92], [-5.25, 5.11, 37.84], [-4.21, 9.23, 37.2], [1.55, 3.48, 37.2], [-7.76, 4.16, 36.55], [-6.29, 7.17, 36.46], [2.27, 4.98, 36.47], [3.64, 9.38, 35.84], [-2.62, 4.67, 35.83], [0.5, 3.19, 35.75], [-5.36, 4.99, 35.16], [-4.21, 13.07, 35.13], [-4.2, 9.27, 34.32], [-0.53, 5.28, 34.38], [-8.12, 5.37, 34.4], [2.52, 5.16, 33.73], [-5.82, 7.34, 33.74], [3.91, 8.18, 33.69], [0.53, 3.1, 33.09], [-5.3, 8.88, 32.95], [-5.56, 4.74, 32.22], [-3.87, 8.08, 32.15], [-4.68, 10.39, 32.15], [-8.02, 5.4, 31.71], [-0.16, 5.32, 31.72], [-6.39, 8.48, 31.62], [-3.26, 5.76, 31.08], [-6.66, 4.64, 30.76], [2.0, 6.12, 30.44], [-6.01, 6.22, 30.27], [-0.34, 5.98, 29.37]], "relaxed_positions_A": [[-2.3, 6.9, 6.92], [-4.6, 4.6, 7.12], [-2.29, 4.61, 9.35], [-4.61, 6.9, 9.35], [-4.6, 4.6, 9.36], [-4.6, 4.6, 11.6], [-2.3, 6.9, 11.75], [-4.6, 4.6, 14.82], [-2.3, 6.9, 14.97], [-4.6, 6.9, 17.22], [-2.3, 4.6, 17.22], [-2.3, 6.9, 17.22], [-2.3, 6.9, 19.48], [-4.6, 4.6, 19.63], [-2.3, 6.9, 22.7], [-4.6, 4.6, 22.84], [-2.33, 4.6, 25.18], [-4.65, 6.89, 25.09], [-4.62, 4.56, 25.12], [0.09, 9.15, 27.48], [-2.64, 6.89, 27.58], [-2.3, 11.5, 6.92], [-4.6, 9.2, 7.12], [-2.29, 9.21, 9.35], [-4.61, 11.5, 9.35], [-4.6, 9.21, 9.36], [-4.6, 9.2, 11.6], [-2.3, 11.5, 11.75], [-4.6, 9.2, 14.82], [-2.3, 11.5, 14.97], [-4.6, 11.5, 17.22], [-2.3, 9.2, 17.22], [-2.3, 11.5, 17.22], [-2.3, 11.5, 19.48], [-4.6, 9.2, 19.63], [-2.3, 11.5, 22.7], [-4.6, 9.2, 22.84], [-2.3, 9.18, 25.11], [-4.56, 11.52, 25.07], [-4.61, 9.2, 25.04], [-4.81, 4.47, 27.39], [-2.31, 11.28, 27.47], [-6.9, 6.9, 6.92], [-4.6, 13.8, 7.12], [-6.9, 4.61, 9.35], [-0.01, 2.3, 9.35], [-9.2, 4.6, 9.36], [0.0, 0.0, 11.6], [-6.9, 6.9, 11.75], [0.0, 0.0, 14.82], [-6.9, 6.9, 14.97], [0.0, 2.3, 17.22], [-6.9, 4.6, 17.22], [-6.9, 6.9, 17.22], [-6.9, 6.9, 19.48], [0.0, 0.0, 19.63], [-6.9, 6.9, 22.7], [0.0, 0.0, 22.84], [-6.9, 4.62, 25.02], [-0.0, 2.35, 25.14], [-9.17, 4.64, 25.08], [-4.67, 9.21, 27.26], [-6.94, 7.04, 27.37], [2.3, 6.9, 6.92], [0.0, 4.6, 7.12], [-6.9, 9.21, 9.35], [-0.01, 6.9, 9.35], [0.0, 4.6, 9.36], [0.0, 4.6, 11.6], [2.3, 6.9, 11.75], [0.0, 4.6, 14.82], [2.3, 6.9, 14.97], [0.0, 6.9, 17.22], [2.3, 4.6, 17.22], [2.3, 6.9, 17.22], [2.3, 6.9, 19.48], [0.0, 4.6, 19.63], [2.3, 6.9, 22.7], [0.0, 4.6, 22.84], [2.29, 4.63, 25.07], [0.01, 6.92, 25.08], [-0.03, 4.66, 25.14], [-8.96, 4.67, 27.32], [2.54, 7.02, 27.45], [-2.3, 2.3, 6.92], [0.0, 9.2, 7.12], [2.31, 9.21, 9.35], [-0.01, 11.5, 9.35], [0.0, 9.21, 9.36], [0.0, 9.2, 11.6], [-2.3, 2.3, 11.75], [0.0, 9.2, 14.82], [-2.3, 2.3, 14.97], [0.0, 11.5, 17.22], [2.3, 9.2, 17.22], [-2.3, 2.3, 17.22], [-2.3, 2.3, 19.48], [0.0, 9.2, 19.63], [-2.3, 2.3, 22.7], [0.0, 9.2, 22.84], [2.34, 9.22, 25.14], [-0.01, 11.47, 25.14], [0.03, 9.18, 25.16], [0.02, 4.75, 27.44], [-2.23, 2.34, 27.87], [-0.71, 6.55, 49.02], [-3.28, 6.99, 48.34], [-4.81, 11.56, 48.35], [1.67, 7.32, 47.49], [-1.84, 6.17, 47.68], [-2.0, 2.3, 46.89], [-2.71, 12.2, 46.92], [-1.22, 7.72, 46.91], [-4.52, 2.71, 46.38], [0.9, 9.58, 46.38], [-2.83, 5.83, 46.16], [-2.03, 9.95, 45.53], [-3.11, 1.9, 45.57], [1.45, 7.21, 44.84], [-1.74, 1.04, 44.76], [-2.58, 3.41, 44.74], [-1.0, 7.78, 44.14], [-2.6, 12.29, 44.13], [0.38, 10.7, 44.2], [3.85, 8.07, 43.45], [0.38, 6.9, 43.4], [-2.02, 9.88, 42.77], [-5.16, 3.68, 42.68], [1.1, 8.39, 42.69], [-4.43, 10.5, 42.06], [-3.79, 8.09, 42.05], [-0.67, 6.61, 41.97], [0.38, 10.73, 41.32], [-3.07, 9.58, 41.32], [3.73, 7.96, 40.68], [-1.71, 8.67, 40.59], [-2.35, 11.08, 40.6], [1.32, 8.58, 39.96], [-4.94, 3.87, 39.96], [-4.12, 9.29, 39.88], [-0.77, 6.51, 39.23], [2.68, 7.67, 39.23], [0.28, 10.64, 38.59], [-2.86, 4.45, 38.5], [3.4, 9.16, 38.51], [-2.13, 11.27, 37.87], [-1.49, 8.85, 37.87], [1.63, 7.38, 37.79], [-1.92, 2.3, 37.14], [-0.77, 10.35, 37.14], [-0.87, 6.43, 36.5], [0.59, 9.44, 36.41], [-4.65, 2.64, 36.42], [-3.28, 7.05, 35.78], [-4.94, 11.54, 35.78], [-1.82, 10.06, 35.7], [1.52, 7.27, 35.06], [-1.92, 6.13, 35.06], [-1.92, 2.35, 34.28], [-2.85, 12.16, 34.29], [-1.26, 7.64, 34.31], [-4.41, 2.8, 33.75], [1.03, 9.65, 33.78], [-2.98, 5.81, 33.62], [-1.83, 9.96, 32.93], [-3.05, 1.94, 32.92], [1.08, 7.41, 32.42], [-1.66, 1.11, 32.11], [-2.47, 3.45, 32.1], [-1.24, 7.57, 31.29], [-2.61, 12.19, 31.38], [0.42, 10.74, 31.61], [3.69, 8.05, 30.96], [0.37, 6.77, 30.88], [-5.27, 3.92, 29.85], [0.88, 8.28, 30.06], [-7.89, 4.49, 29.5], [-7.61, 4.25, 49.02], [3.62, 9.29, 48.34], [-2.51, 4.66, 48.35], [-5.23, 5.01, 47.49], [-4.14, 13.07, 47.68], [-4.31, 9.2, 46.89], [-0.41, 5.3, 46.92], [-8.12, 5.42, 46.91], [2.38, 5.01, 46.38], [-6.0, 7.28, 46.38], [-5.13, 12.73, 46.16], [0.27, 3.04, 45.53], [-5.41, 8.8, 45.57], [-5.46, 4.91, 44.84], [-4.04, 7.94, 44.76], [-4.88, 10.32, 44.74], [-7.9, 5.48, 44.14], [-0.3, 5.39, 44.13], [-6.52, 8.4, 44.2], [-3.06, 5.77, 43.45], [-6.52, 4.6, 43.4], [0.28, 2.98, 42.77], [1.74, 5.98, 42.68], [-5.8, 6.09, 42.69], [-2.13, 3.6, 42.06], [-1.49, 1.18, 42.05], [-7.57, 4.31, 41.97], [-6.53, 8.43, 41.32], [-0.77, 2.68, 41.32], [-3.17, 5.66, 40.68], [0.59, 1.77, 40.59], [-0.05, 4.18, 40.6], [-5.58, 6.28, 39.96], [1.96, 6.17, 39.96], [-1.82, 2.39, 39.88], [-7.68, 4.21, 39.23], [-4.22, 5.37, 39.23], [-6.62, 8.34, 38.59], [-5.16, 11.35, 38.5], [-3.5, 6.86, 38.51], [0.17, 4.37, 37.87], [0.81, 1.95, 37.87], [-5.27, 5.07, 37.79], [-4.22, 9.2, 37.14], [1.53, 3.45, 37.14], [-7.78, 4.13, 36.5], [-6.31, 7.14, 36.41], [2.25, 4.94, 36.42], [3.62, 9.35, 35.78], [-2.64, 4.64, 35.78], [0.48, 3.16, 35.7], [-5.38, 4.96, 35.04], [-4.22, 13.04, 35.06], [-4.22, 9.23, 34.28], [-0.54, 5.24, 34.36], [-8.14, 5.36, 34.38], [2.52, 5.12, 33.7], [-5.84, 7.32, 33.74], [3.92, 8.14, 33.62], [0.49, 3.07, 33.0], [-5.32, 8.84, 32.9], [-5.55, 4.71, 32.28], [-3.91, 8.01, 32.11], [-4.71, 10.35, 32.1], [-7.99, 5.39, 31.75], [-0.25, 5.29, 31.73], [-6.44, 8.42, 31.61], [-3.23, 5.69, 30.95], [-6.64, 4.62, 30.81], [1.98, 6.07, 30.58], [-5.96, 6.19, 30.35], [-0.32, 6.03, 29.41]], "largest_force_eV_per_A": 0.03}, "notes_on_the_results": {"warnings": ["In the slab of BaGeF₆, the elements' potentials have shifted from the bulk's by amounts that differ by 0.31 eV, and their mean places its edges.", "BaGeF₆'s bare levels, and so the dipole, are those of its partly filled plane, and may be far from a real surface's. So may the line-up, where the crystals hardly bond."]}, "run_times": ["structure search with the learned potential PET-MAD and D3 (249 atoms): 848 s on 16 vCPUs (Intel Xeon).", "r²SCAN+rVV10 potentials and edges of a bulk crystal in our DFT code, 2 runs (7 to 8 atoms): 5 to 6 s each on 16 vCPUs (AMD EPYC, Intel Xeon).", "HSE06 band edges of a bulk crystal in our DFT code, 2 runs (7 to 8 atoms): 10 s each on 16 vCPUs (AMD EPYC, Intel Xeon).", "r²SCAN+rVV10 relaxation of a slab in our DFT code, 3 runs (105 to 249 atoms): 65 to 3,692 s each on 16 vCPUs (AMD EPYC, Intel Xeon).", "r²SCAN+rVV10 single point of a slab in our DFT code, 3 runs (105 to 249 atoms): 28 to 570 s each on 16 vCPUs (AMD EPYC, Intel Xeon)."]}